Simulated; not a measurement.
{"film": "amorphous In–Al–Zn oxide (In:Al:Zn = 3:1:2)", "defect": "an oxygen vacancy", "series": "Oxygen vacancies in amorphous In–Al–Zn oxide (In:Al:Zn = 3:1:2), from site to site", "method": "Plane-wave PAW DFT in our DFT code, at the one k-point (¼, ¼, ¼) and at the film's own fixed lattice. r²SCAN found the structures, with the middle of a smooth cutoff at 330 eV in the searches and then at 540 eV. HSE06, DD-PBE0 and HISS are single points at those structures, at 510 eV. DD-PBE0 has 1/ε∞ = 0.274 of exact exchange, by the film's calculated ε∞, and HISS is a double range-separated hybrid. An even number of electrons was relaxed without spin, and then tested for a lower magnetic state in r²SCAN, but in the hybrids only at saddles with a narrow gap. \"HSE06, relaxed\" is no single point, but has each structure converged again in HSE06. At each charge DFT relaxed starting structures about the site, and for a full shell that stayed there a learned potential proposed more. The lowest form at the site was taken, which needn't be the lowest in the cell. Where hops were searched, it then settled, step by step, into any lower minimum that it reaches with its electrons kept, either over less than 0.2 eV or, if that minimum is no hop away, by a way no higher than its lowest hop. Values are for the settled form unless they say otherwise. A vacancy lies at that O site of the perfect film which is left over when all O are matched to those by the least movement, so it can move while trapped electrons stay on some of the same metals. An ionised one often settles at another site, and its main level then includes that move. Annealing, which wasn't done, would let an ionised one find lower sites and the glass close up further about it, and so raise its levels. Where no other start held two electrons, some moved metals or an O by 1 to 3 Å to make room for them, and how fast such a form arises is unknown. A hop moves an O or H by over 1.5 Å to another site, or changes what an H is bonded to. It keeps any trapped electrons at every minimum and saddle on its way, and in r²SCAN has a barrier back of at least 0.15 eV. Its barrier is r²SCAN's highest saddle over the start, with no zero-point energy or correction for images. Where it has several, those within 0.1 eV of that one were tested too, and some lower ones, as where its prefactor is large. Its rate adds the waiting time over any of them that lengthens the wait by a quarter or more in some method. An untested one may still be the slowest. A rate is along that one way, and counts no time in any minimum but the start. A hop's end may fall further. A single hop may be undone, so these aren't the activation energies of diffusion. Climbing-image nudged elastic bands (NEBs) ran towards the likeliest neighbouring minima. A saddle was sought at each hump, and any that converged was relaxed down both sides, until saddles, or NEBs with no hump, joined the two ends, or a few rounds had run. The lowest hops found are given, with each sort of end in turn. Rates are from harmonic transition-state theory with quantum modes and no thermal expansion, times Skodje and Truhlar's tunnelling factor for a parabolic barrier. A prefactor is one saddle's rate divided by exp(−barrier/kT), so it includes the zero-point energy, which the barrier leaves out. Every method's rate has r²SCAN's prefactor, in which any other mode within 15 cm⁻¹ of zero counts as 15. The modes are the whole cell's, at the lower cutoff. Structures and charges are r²SCAN's. A metal counts as bonded to O and to H within 2.65 and 2.45 Å for In, 2.35 and 2.2 Å for Al and 2.5 and 2.25 Å for Zn. A bond to O is broken or made if it passes that by 0.15 Å on both sides. Coordinates are in Å from the O, the vacant site, the H or the middle of two H.", "film's_making": "The film is modelled by 6 cubic and periodic cells of 154 atoms, with no surface and no hydrogen of their own. They're fully oxidised (In at +3, Al at +3, Zn at +2), so no cation dopes them, and they have no carriers. A learned potential cooled each from a melt, at 30 K/ps from 1,900 to 700 K, at no pressure. Its cations began mixed at random, and cells so small can't show whether they would separate. r²SCAN relaxed the cells to zero pressure, though a cube keeps a shear stress, mostly of 1 to 2 GPa, and aged them: it put a vacancy (neutral, and +2) or a proton at each O, or a hydride beside each metal atom, relaxed, undid that and relaxed again, and kept forms that were over 0.04 eV lower with no O–O or metal–metal bond. A wider search can still find lower ones. A sputtered or ALD film isn't made so, and its structure may differ.", "known_errors": "A random sample of defects was repeated, across some tens of amorphous oxides of In or Sn with various other cations. At the same structures, 55 r²SCAN barriers differed in VASP by 0.04 eV (root mean square; 5% of their mean). Against the RPA at the same structures, 227 barriers differed by 14% of their mean in r²SCAN, 8% in HSE06, 7% in DD-PBE0 and 18% in HISS (root mean squares). On average r²SCAN's were 7% lower, and HISS's 7% higher. The following tests are of the same methods in amorphous In–Ga–Zn oxides, and not in this film. At 34 sites r²SCAN's search was repeated with twice the effort and another seed. Of their 50 lowest barriers, 37 stayed within 0.05 eV. The rest moved by a median of 24%, and three several-fold, mostly as the defect began in another form. At the full cutoff and with opposite finite differences, 12 hops' r²SCAN prefactors moved by 0.08 of a decade (root mean square; 20%), but the harmonic approximation itself wasn't tested. Converged again in cells eight times as large, in r²SCAN at the lower cutoff, 61 barriers moved by 0.10 eV (root mean square; 12% of their mean), and most where the defect rearranges the film widely. Nine more had saddles whose filled level lay over r²SCAN's conduction edge or within 0.3 eV of it, and at least four of those ionised. Even with their electrons kept at the defect, the nine fell by 25% on average (17% in HSE06 at those structures), and two by over 75%. ", "lab_check": "Nothing that this method gives for defects in this film has been checked against measurements. Against six measured amorphous oxides with Sn or Mg, HSE06's gaps were on average 31% too narrow, and HISS's and DD-PBE0's 12 and 15% off (root mean squares). What follows is of the same method in oxides of In, Ga and Zn alone. We found no measured barrier or rate that is known to be this defect's, so these values are unchecked. Models of films' anneals and transistors' drift that were built on like calculations have missed their tests against measurements.", "cell": {"atoms": "In33 Al11 Zn22 O88", "side_Å": 12.46, "film's_density_g/cm³": 5.88}, "site": "cell 4, site 86 (InZn3), an O that was chosen at random, apart from its cell's others, but its defect then led to a lower form of the cell, in which it needn't be a typical one", "charges": [{"charge": "+2", "start": {"vacant_O_site_in_the_perfect_film": {"its_metals_(and_how_many_O_each_has)": "Zn at 1.93 Å (3 O), Zn at 1.98 Å (4 O), Zn at 2.00 Å (4 O), In at 2.30 Å (6 O)", "Bader_charge_e": -1.28, "electron's_potential_energy_over_the_mean_at_O_eV": -0.52}}, "search": "12 relaxations at neighbouring places, 50 NEBs and 43 saddles", "hops": [{"hop": "the vacancy moves", "saddles_on_the_way": 1, "film's_change": {"furthest_move": "O by 1.65 Å", "move_over_0.5_Å": "3 O, 3 Zn and 1 In", "bonds_broken": "3 In–O and 2 Zn–O", "bonds_made": "1 In–O and 5 Zn–O"}, "saddle": {"its_unstable_mode_moves_most": "In", "moving_O's_metals": "Zn at 2.04 Å (5 O), Zn at 2.09 Å (4 O), In at 2.16 Å (5 O)", "atoms_within_3.5_Å_of_the_moving_O_xyz": "O 0.00 0.00 0.00; Zn 0.55 0.60 -1.87; Zn -2.07 -0.25 0.10; In 1.28 0.44 1.68; In 1.51 -2.24 -0.18; O 1.37 -1.70 1.86; O 1.50 -1.68 -2.17; O -0.82 -0.31 -3.05; O 1.63 2.35 -1.48; O -2.38 -2.14 -0.39; O 1.92 2.37 1.61", "imaginary_wavenumber_cm⁻¹": 62}, "end": {"metals_about_the_emptied_site": "In3Zn"}, "end_over_the_start_eV": {"r²SCAN": -0.33, "HSE06": -0.26, "DD-PBE0": -0.22, "HISS": -0.02}, "barrier_eV": {"r²SCAN": 0.25, "HSE06": 0.26, "DD-PBE0": 0.29, "HISS": 0.43}, "barrier's_range_across_methods": {"eV": 0.19, "percent_of_their_mean": 61}, "zero-point_change_eV": -0.07, "rates": {"100 °C": {"prefactor_THz": 180.0, "log10_of_the_rate_per_second": {"r²SCAN": 10.9, "HSE06": 10.8, "DD-PBE0": 10.3, "HISS": 8.4}, "range_in_decades": 2.5}, "250 °C": {"prefactor_THz": 130.0, "log10_of_the_rate_per_second": {"r²SCAN": 11.7, "HSE06": 11.6, "DD-PBE0": 11.3, "HISS": 9.9}, "range_in_decades": 1.8}, "400 °C": {"prefactor_THz": 120.0, "log10_of_the_rate_per_second": {"r²SCAN": 12.2, "HSE06": 12.1, "DD-PBE0": 11.9, "HISS": 10.8}, "range_in_decades": 1.4}}, "notes": ["At the end, relaxing in HSE06 led to another structure, with a move of 0.5 Å, so that has no value."]}, {"hop": "the vacancy moves", "saddles_on_the_way": 4, "at_the_highest": "a rearrangement on the way", "film's_change": {"furthest_move": "O by 3.30 Å", "move_over_0.5_Å": "3 O and 5 Zn", "bonds_broken": "3 In–O and 4 Zn–O", "bonds_made": "2 In–O and 6 Zn–O"}, "saddle": {"its_unstable_mode_moves_most": "O", "moving_O's_metals": "Zn at 1.87 Å (3 O), Zn at 1.93 Å (3 O), In at 2.21 Å (6 O), Zn at 2.46 Å (4 O)", "atoms_within_3.5_Å_of_the_moving_O_xyz": "O 0.00 0.00 0.00; Zn -0.59 -1.50 0.96; Zn 1.63 -0.75 -0.69; In -1.25 1.74 -0.54; Zn 0.66 1.84 1.49; O 0.82 2.56 -0.26; O -1.30 1.82 1.74; O 1.14 -1.62 -2.33; O -1.62 -1.15 2.48; O -0.35 -3.23 0.33; O 3.02 -1.27 0.44; Al -1.99 0.59 2.82", "imaginary_wavenumber_cm⁻¹": 97}, "end": {"metals_about_the_emptied_site": "In2Zn2"}, "end_over_the_start_eV": {"r²SCAN": 0.35, "HSE06": 0.39, "DD-PBE0": 0.42, "HISS": 0.55}, "barrier_eV": {"r²SCAN": 0.88, "HSE06": 0.84, "DD-PBE0": 0.86, "HISS": 0.91}, "barrier's_range_across_methods": {"eV": 0.07, "percent_of_their_mean": 8}, "zero-point_change_eV": 0.01, "rates": {"100 °C": {"prefactor_THz": 7.6, "log10_of_the_rate_per_second": {"r²SCAN": 1.0, "HSE06": 1.5, "DD-PBE0": 1.3, "HISS": 0.6}, "range_in_decades": 1.0}, "250 °C": {"prefactor_THz": 8.3, "log10_of_the_rate_per_second": {"r²SCAN": 4.4, "HSE06": 4.8, "DD-PBE0": 4.7, "HISS": 4.1}, "range_in_decades": 0.7}, "400 °C": {"prefactor_THz": 8.6, "log10_of_the_rate_per_second": {"r²SCAN": 6.3, "HSE06": 6.6, "DD-PBE0": 6.5, "HISS": 6.1}, "range_in_decades": 0.5}}}, {"hop": "the vacancy moves", "saddles_on_the_way": 2, "at_the_highest": "a rearrangement on the way", "film's_change": {"furthest_move": "O by 3.28 Å", "move_over_0.5_Å": "4 O, 3 Zn and 2 In", "bonds_broken": "5 In–O and 3 Zn–O", "bonds_made": "3 In–O, 1 Al–O and 4 Zn–O"}, "saddle": {"its_unstable_mode_moves_most": "O", "moving_O's_metals": "Zn at 1.89 Å (4 O), Zn at 1.90 Å (3 O), Zn at 2.00 Å (4 O)", "atoms_within_3.5_Å_of_the_moving_O_xyz": "O 0.00 0.00 0.00; Zn -0.28 1.43 1.21; Zn 1.19 -0.93 -1.16; Zn -1.31 -1.49 0.25; O -2.25 -0.90 -1.41; O -2.24 1.39 1.09; In -2.36 1.21 -1.10; O 2.68 -1.66 -0.27; O 0.46 -1.78 -2.76; O -2.39 -1.45 1.87; In 2.76 -1.00 1.80; O 0.45 1.78 2.97", "imaginary_wavenumber_cm⁻¹": 73}, "end": {"metals_about_the_emptied_site": "In3Zn"}, "end_over_the_start_eV": {"r²SCAN": 0.75, "HSE06": 0.76, "DD-PBE0": 0.79, "HISS": 0.92}, "barrier_eV": {"r²SCAN": 0.98, "HSE06": 1.01, "DD-PBE0": 1.05, "HISS": 1.21}, "barrier's_range_across_methods": {"eV": 0.23, "percent_of_their_mean": 22}, "zero-point_change_eV": -0.03, "rates": {"100 °C": {"prefactor_THz": 5.3, "log10_of_the_rate_per_second": {"r²SCAN": -0.5, "HSE06": -1.0, "DD-PBE0": -1.4, "HISS": -3.6}, "range_in_decades": 3.1}, "250 °C": {"prefactor_THz": 4.5, "log10_of_the_rate_per_second": {"r²SCAN": 3.3, "HSE06": 2.9, "DD-PBE0": 2.6, "HISS": 1.0}, "range_in_decades": 2.2}, "400 °C": {"prefactor_THz": 4.2, "log10_of_the_rate_per_second": {"r²SCAN": 5.3, "HSE06": 5.0, "DD-PBE0": 4.8, "HISS": 3.6}, "range_in_decades": 1.7}}}], "notes": ["At the start, relaxing in HSE06 led to another structure, with a move of 0.6 Å, so that has no value."]}, {"charge": "0", "start": {"vacant_O_site_in_the_perfect_film": {"its_metals_(and_how_many_O_each_has)": "Zn at 1.93 Å (3 O), Zn at 1.98 Å (4 O), Zn at 2.00 Å (4 O), In at 2.30 Å (6 O)", "Bader_charge_e": -1.28, "electron's_potential_energy_over_the_mean_at_O_eV": -0.52}, "trapped_electrons": {"of_the_highest_filled_level": "Zn with 2 O has 15% (and gains 0.51 e), Zn with 3 O has 12% (and gains 0.36 e), Zn with 3 O has 12% (and gains 0.34 e)", "closest_of_those_metals": "Zn–Zn at 2.46 Å, against 2.85 in the perfect film"}}, "search": "13 relaxations at neighbouring places, 14 NEBs and 16 saddles", "ionising": "It can give electrons to the conduction band. In r²SCAN the lowest such way found has its top 0.58 eV over the start. That is only an upper bound, and has no rate, since the band lies well over its true edge at this k-point. That way is lower than any hop that was found at this charge, so in r²SCAN it would probably ionise first.", "hops": [{"hop": "the vacancy moves", "saddles_on_the_way": 2, "film's_change": {"furthest_move": "O by 3.56 Å", "move_over_0.5_Å": "1 O", "bonds_broken": "2 In–O and 1 Zn–O", "bonds_made": "3 Zn–O"}, "saddle": {"its_unstable_mode_moves_most": "O", "moving_O's_metals": "Zn at 1.96 Å (4 O), Zn at 2.15 Å (4 O), In at 2.15 Å (5 O), Zn at 2.43 Å (3 O)", "atoms_within_3.5_Å_of_the_moving_O_xyz": "O 0.00 0.00 0.00; Zn -0.11 -1.27 1.49; Zn -1.85 0.55 -0.93; In 1.76 1.19 0.34; Zn 0.25 0.72 -2.31; O 2.07 0.36 -1.79; O -2.18 -1.28 -1.63; O 1.31 1.32 2.41; Al -1.08 -2.62 -1.21; O -0.86 -2.91 0.54; O -1.17 -0.65 3.02; O -3.23 0.78 0.44; O 0.41 -2.61 -2.07; In 2.27 -1.83 -1.72", "imaginary_wavenumber_cm⁻¹": 82}, "end": {"trapped_electrons": {"of_the_highest_filled_level": "Zn with 3 O has 21% (and gains 0.53 e), In with 5 O has 13% (and gains 0.52 e), In with 4 O has 4% (and gains 0.13 e)", "closest_of_those_metals": "Zn–In at 2.95 Å, against 3.41 in the perfect film"}, "metals_about_the_emptied_site": "In3Zn"}, "end_over_the_start_eV": {"r²SCAN": 0.26, "HSE06": 0.22, "DD-PBE0": 0.23, "HISS": 0.3, "HSE06, relaxed": 0.22}, "barrier_eV": {"r²SCAN": 1.66, "HSE06": 1.86, "DD-PBE0": 1.99, "HISS": 2.34, "HSE06, relaxed": 1.86}, "barrier's_range_across_methods": {"eV": 0.67, "percent_of_their_mean": 35}, "zero-point_change_eV": -0.07, "rates": {"100 °C": {"prefactor_THz": 670.0, "log10_of_the_rate_per_second": {"DD-PBE0": -12.0}}, "250 °C": {"prefactor_THz": 560.0, "log10_of_the_rate_per_second": {"DD-PBE0": -4.4}}, "400 °C": {"prefactor_THz": 510.0, "log10_of_the_rate_per_second": {"DD-PBE0": -0.2}}}, "notes": ["At the saddle, in r²SCAN, HSE06, HISS and relaxed HSE06, the highest filled level lies over the conduction edge or within 0.3 eV of it, so in a larger cell the band may take its electrons."]}], "notes": ["The search went on past any minimum in which its electrons stayed on the same two metals, or in the same lone pair of a Sn, Sb or Ge, and counted that as its own site."]}], "note_on_the_runs": "A run of rough relaxations has up to four, with the time of all and the steps of the longest.", "run_times": ["rough r²SCAN relaxations of a search, in our DFT code, 27 runs (153 atoms): 49 to 1,576 s each on 4 vCPUs (AMD EPYC, Intel Xeon).", "rough r²SCAN bands, with their saddles and descents, in our DFT code, 181 runs (153 atoms): 125 to 5,507 s each on 4 vCPUs (AMD EPYC, AMD EPYC 9755, Intel Xeon).", "r²SCAN saddle search and single point, in our DFT code, 5 runs (153 atoms): 200 to 905 s each on 8 vCPUs (AMD EPYC, Intel Xeon).", "single points in HSE06, DD-PBE0, HISS, with the search for lower states, in our DFT code, 8 runs (153 atoms): 36 to 120 s each on one H100.", "HSE06 saddle search and single point, in our DFT code, 4 runs (153 atoms): 25 to 33 s each on one H100.", "r²SCAN relaxation and single point, in our DFT code, 4 runs (153 atoms): 189 to 610 s each on 8 vCPUs (AMD EPYC, Intel Xeon).", "HSE06 relaxation and single point, in our DFT code, 4 runs (153 atoms): 21 to 26 s each on one H100.", "the whole cell's rough r²SCAN force constants, by finite differences, in our DFT code, 6 runs (153 atoms): 127 to 194 s each on one H100."]}